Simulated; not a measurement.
{"reaction": "Al(C2H5)(CH3)Cl + Zn(C2H5)2 → Al(C2H5)2Cl + Zn(C2H5)(CH3)", "what": "Exchange of ligands in the gas: CH3 on Al changes places with C2H5 on the Zn of Zn(C2H5)2.", "about": "One reaction of two uncharged molecules in the gas. The first is a precursor for atomic layer or chemical vapour deposition, a fragment of one or the product of its earlier exchanges, and the other a co-reactant, etchant, by-product or radical that it may meet. Such reactions run where doses overlap, and are only analogues of those on a surface. The reaction was listed by rule, so the same pair may react faster in another way, and its molecules may never have been made. Each is taken as a monomer, though some, such as BH3 and many of Al's, dimerise. Formulas show which atoms are joined, and no multiple bonds.", "method": {"program": "PySCF 2.15.1, in Gaussian basis sets with density fitting. Elements beyond Kr have scalar-relativistic core potentials, and lighter ones no relativity.", "search": "The learned potential OrbMol-v2 searched each molecule's shapes, conformers and spins. It sought the path from random guesses with the bonds half made, and by drawing the free molecules together, and followed each saddle down on both sides. Isomers of one complex are taken to interconvert freely.", "structures": "The lowest few forms of each molecule and the lowest path's saddles were relaxed in ωB97X-D3(BJ), in def2-TZVP with def2-SVP on C and H. So were that path's intermediates, and the reactants' complex and the deepest one where the potential binds them by over 34 kJ/mol, in one whole spin. That functional also gave the harmonic vibrations (by finite differences), the dipoles, the Mayer bond orders and the Hirshfeld charges, whose free atoms are spherical, spin-restricted Hartree–Fock ones.", "energies": "Single points on those structures in def2-TZVPD, with no counterpoise correction. ωB97M-V is the main method, and each molecule has the spin that is lowest in it. Open shells are unrestricted, and so is a singlet saddle, pair's complex or molecule with a partly filled d shell, where ωB97X-D3(BJ) finds that lower. Those states were tested for stability only in that functional, from which the others start. The d⁰ molecules of Cr, Ru and Os were tested too, unless a doubt says otherwise, but are taken as open shells only where all four functionals prefer that by 8 kJ/mol or more, since exact exchange favours it. Other singlet molecules are restricted and untested. r²SCAN has no exact exchange, and usually puts barriers too low. Spin–orbit coupling is left out, but for the levels of free O, OH and halogen atoms, which are from separate first-order PBE0 runs in our DFT code.", "CCSD(T)": "On restricted Hartree–Fock orbitals with a frozen core, in def2-TZVPP, plus MP2's change on going to def2-QZVPP. It isn't extrapolated to a complete basis. Transition metals' outer s and p shells, and the d shells of Ga to Br and In to I, are correlated in these valence bases with no counterpoise correction, which overbinds their saddles and complexes (by up to 26 kJ/mol, or 39%, in a few tests in MP2).", "thermal_terms": "Ideal gases at 1 bar, of rigid rotors with unscaled harmonic vibrations, each in one conformer. The entropy of modes under about 100 cm⁻¹ is damped by Grimme's formula. All the methods share these terms.", "rates": "Transition-state theory from the free reactants over each saddle, with Eckart's tunnelling. That is in series with their meeting, as hard spheres 5 Å across, and with the products' parting, by detailed balance with such a meeting (or for a single product, with its falling apart at kT/h). They're forward rates, in the limit of high pressure, with any complex in a steady state. An error of 10 kJ/mol changes one eightfold at 300 °C. The shared entropies' error can be tenfold too, and isn't in the spread."}, "known_errors": ["Against measurements on small molecules, ωB97M-V missed three of our five marks. Its reaction enthalpies are off by 7 kJ/mol on average (8%) in 27 cases with no transition metal, which passed, and by 20 (24%) in 14 with one, which missed. Its 16 rates of abstraction are off threefold on average, which passed. Its 12 other rates are off twentyfold, and their changes between like cases by 106%, which missed. The worst are its only two of transition metals: Ti(NMe2)4 with NH3 is ten million times too slow, for no known reason, and Fe(CO)4 with H2, which changes spin, 20,000 times too fast. Its 20 activation energies are off by 7 kJ/mol (42%), which missed. In that order CCSD(T), which lacks that Ti case, is off by 6%, 16%, elevenfold, eightfold and 21%. Four more cases have no calculated rate. Nearly all the rates are of silanes and germanes, and none is of Mo, W, Ru, Rh or Ir, nor of an exchange between centres, a silylation, an addition to an oxo or a transfer of O.", "In 47 random cases with a rate, most of them small, a separate search from other random starts gave one over ten times higher in 1 (2%), by 300,000 times, and over ten times lower in 2.", "DFT refines only the potential's lowest saddle for a stage, unless that fails. "], "molecules": {"Al(C2H5)(CH3)Cl": {"spin": "singlet", "reacting_bonds": ["Al–C 1.94 Å, order 1.11"], "charges_e": ["Al +0.57"], "dipole_D": 2.17, "symmetry_number": 1}, "Zn(C2H5)2": {"spin": "singlet", "reacting_bonds": ["Zn–C 1.96 Å, order 0.97"], "charges_e": ["Zn +0.48"], "dipole_D": 0.13, "symmetry_number": 2}, "Al(C2H5)2Cl": {"spin": "singlet", "reacting_bonds": ["Al–C 1.95 Å, order 1.06"], "charges_e": ["Al +0.56"], "dipole_D": 2.16, "symmetry_number": 2}, "Zn(C2H5)(CH3)": {"spin": "singlet", "reacting_bonds": ["Zn–C 1.94 Å, order 1.01"], "charges_e": ["Zn +0.48"], "dipole_D": 0.09, "symmetry_number": 1}}, "reaction_enthalpy_at_298_K_kJ_mol": {"ωB97M-V": -3.6, "PW6B95-D3(BJ)": -3.1, "PBE0-D3(BJ)": -2.9, "r²SCAN-D4": -1.8, "CCSD(T)": -0.9, "range": "2.7 kJ/mol, of values near zero", "signs": "too near zero to tell"}, "of_which_zero_point_kJ_mol": 0.0, "reaction_entropy_at_298_K_J_mol_K": -6.3, "ωB97M-V_reaction_free_energy_at_1_bar_kJ_mol": {"100 °C": -1.2, "200 °C": -0.6, "300 °C": 0.1, "400 °C": 0.7}, "paths": [{"whole_spin": "singlet", "tries": 152, "path": "The lowest found. A lower one may exist.", "stages": [{"imaginary_mode_cm-1": "50i", "enthalpy_over_the_free_reactants_at_298_K_kJ_mol": {"ωB97M-V": -55.7, "PW6B95-D3(BJ)": -63.2, "PBE0-D3(BJ)": -61.9, "r²SCAN-D4": -62.0, "range": "7.5 kJ/mol, 12% of their mean size", "signs": "agree"}, "of_which_zero_point_kJ_mol": 3.6, "entropy_at_298_K_J_mol_K": -199.3, "parting": ["Al–C 2.04 Å, order 0.79", "Zn–C 2.53 Å, order 0.20"], "forming": ["Al–C 2.01 Å, order 0.83", "Zn–C 2.35 Å, order 0.34"], "other_bonds_between_the_two": ["Cl–Zn 2.40 Å, order 0.55"], "charge_on_the_first_reactants_atoms_e": -0.11, "structure_Å": "Al 0.00 0.00 0.00; C -0.86 -1.35 1.10; H -0.67 -1.13 2.16; H -0.39 -2.33 0.91; C -2.38 -1.44 0.85; H -2.60 -1.72 -0.20; H -2.87 -2.19 1.49; H -2.88 -0.48 1.04; C 2.02 0.17 0.28; H 2.36 -0.83 -0.03; H 2.06 0.23 1.38; H 2.83 0.85 -0.05; Cl -0.55 2.17 0.48; Zn 1.19 1.85 -1.14; C -0.35 0.02 -1.98; H -0.21 0.90 -2.63; H -1.45 -0.10 -2.00; C 0.34 -1.19 -2.62; H 1.44 -1.05 -2.67; H 0.18 -2.12 -2.03; H -0.01 -1.40 -3.65; C 2.20 2.87 -2.48; H 2.99 3.44 -1.98; H 1.53 3.62 -2.94; C 2.80 1.96 -3.57; H 3.50 1.23 -3.14; H 3.36 2.54 -4.33; H 2.02 1.39 -4.10"}], "lowest_complexes_found": [{"what": "the reactants' complex", "enthalpy_over_the_free_reactants_at_298_K_kJ_mol": {"ωB97M-V": -71.0, "PW6B95-D3(BJ)": -75.5, "PBE0-D3(BJ)": -74.4, "r²SCAN-D4": -75.9, "range": "4.9 kJ/mol, 7% of their mean size", "signs": "agree"}, "entropy_at_298_K_J_mol_K": -194.0, "parting": ["Al–C 1.95 Å, order 1.15", "Zn–C 2.17 Å, order 0.48"], "forming": ["Al–C 2.12 Å, order 0.59", "Zn–C 4.34 Å, order 0.00"], "other_bonds_between_the_two": ["Cl–Zn 2.34 Å, order 0.60"], "charge_on_the_first_reactants_atoms_e": -0.16}]}], "rates": {"°C": [100, 200, 300, 400], "log10_rate_constant_cm3_per_molecule_and_s": {"ωB97M-V": [-9.8, -10.6, -11.5, -12.1], "PW6B95-D3(BJ)": [-9.8, -10.1, -10.9, -11.6], "PBE0-D3(BJ)": [-9.8, -10.1, -11.0, -11.7], "r²SCAN-D4": [-9.9, -10.2, -11.0, -11.7], "range": [0.1, 0.5, 0.6, 0.5]}, "ωB97M-V_log10_chance_per_collision": [-0.3, -1.2, -2.1, -2.7], "ωB97M-V_limited_at_300_°C_by": "a saddle", "ωB97M-V_tunnelling_factor_at_the_highest_saddle": [1.0, 1.0, 1.0, 1.0]}, "doubts": ["Some of these results are doubtful; see the notes after them."], "notes_on_the_results": {"doubts": ["Its highest saddle lies below the free reactants in electronic energy, where transition-state theory overstates the rate. No barrier was sought on the way into the complex before it."]}, "run_times": ["search over shapes, conformers and spins, with the learned potential OrbMol-v2, 4 runs (12 to 16 atoms): 16 to 55 s each on 4 vCPUs (AMD EPYC, Intel Xeon).", "ωB97X-D3(BJ) relaxations and vibrations, and single points in four functionals, in PySCF, 3 runs (13 to 16 atoms): 177 to 462 s each on 8 vCPUs (AMD EPYC).", "ωB97X-D3(BJ) relaxations and vibrations, and single points in four functionals, in PySCF (12 atoms): 303 s on 4 vCPUs (Intel Xeon).", "search for a reaction's path, with the learned potential OrbMol-v2 (28 atoms): 1,492 s on 16 vCPUs (AMD EPYC).", "ωB97X-D3(BJ) saddle search and vibrations, and single points in four functionals, in PySCF (28 atoms): 1,815 s on 16 vCPUs (AMD EPYC).", "ωB97X-D3(BJ) relaxation of a complex, its vibrations, and single points in four functionals, in PySCF (28 atoms): 2,391 s on 16 vCPUs (AMD EPYC).", "CCSD(T) in a triple-zeta basis, and MP2 in that and a quadruple-zeta one, in PySCF, 2 runs (12 to 13 atoms): 575 to 684 s each on 8 vCPUs (AMD EPYC).", "CCSD(T) in a triple-zeta basis, and MP2 in that and a quadruple-zeta one, in PySCF, 2 runs (15 to 16 atoms): 795 to 1,568 s each on 16 vCPUs (AMD EPYC)."]}